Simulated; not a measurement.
{"material": "P4₂/mnm PbO₂(100) on P-4m2 InGaAs₂(100) [zincblende (110)]", "family": "junctions of semiconductors and insulators", "design": {"substrate": "InGaAs2", "film": "PbO2", "fit": 1}, "method": "Our DFT code. r²SCAN+rVV10 with PAW at 480 eV and a dipole correction, on two stoichiometric slabs that meet at one interface, in vacuum. A metal's slab is about 12 Å thick, and another's about 18 to 22 Å, or less in the densest crystals. The learned potential PET-MAD, with D3, thins the strained film, relaxes each slab's far face, and searches the placings of a few stored endings. It moves a magnetic metal, and some other magnets, only as a whole, and those thin as a usual metal does. For up to three pairs of endings, DFT then relaxes up to 6 Å on each side of the interface, with the rest of the film rigid, and the same atoms of each slab alone. The values are those of the pair with the highest work of separation less the cost of its two cuts, which is the potential's less what the bare slabs gain in DFT. Band edges are the unstrained bulk crystals' in HSE06, plus spin–orbit shifts from r²SCAN in VASP where an element is as heavy as Cu (in a magnet, only with Se, Br, Te or I). They are lined up by the atoms' potentials in each slab's middle, and followed to the interface along any field there. Where a metal's carriers enter r²SCAN's own bands, they are read just behind the relaxed atoms. The crystals were relaxed once beforehand in VASP's r²SCAN+rVV10, and PET-MAD ranked their faces.", "check_against_measurements": {"summary": "The valence offsets were compared with published measurements on 103 pairs, whatever face was measured, and the conduction offsets on 40, many of them derived from measured gaps. They were 0.91 and 0.93 eV off (root mean square). Half of the valence offsets were within 0.38 eV, but 19 missed by over 1 eV, and the worst by 3.9 eV. Sorted afterwards, those with a face that is said to be made neutral by a partly filled plane, or with a warning of a field, did no better than predicting no change, and those with a gap of over 6 eV were about 1.2 eV off. The work and the dipole are unchecked. About a fifth of the library was added after this comparison: most of its magnets, ordered alloys and semimetals, every crystal of over 24 atoms, and those with Pr, Nd or a noble gas.", "properties": {"valence offset": {"bar": "missed, with a mean error in a change of 0.92 eV, against a bar of 0.35 and 1.76 for predicting no change", "least_change_taken_as_resolved": "0.95 eV"}, "conduction offset": {"bar": "missed, with a mean error in a change of 0.70 eV, against a bar of 0.35 and 1.42 for predicting no change", "least_change_taken_as_resolved": "0.95 eV"}}}, "no_result": "PbO₂ has no gap in HSE06 with spin–orbit coupling.", "run_times": ["structure search with the learned potential PET-MAD and D3 (129 atoms): 340 s on 16 vCPUs (AMD EPYC).", "r²SCAN+rVV10 potentials and edges of a bulk crystal in our DFT code, 2 runs (4 to 6 atoms): 6 to 19 s each on 16 vCPUs (AMD EPYC, Intel Xeon).", "HSE06 band edges of a bulk crystal in our DFT code, 2 runs (4 to 6 atoms): 7 to 9 s each on 16 vCPUs (AMD EPYC)."]}